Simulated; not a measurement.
{"series": "Adsorption of the fluoromethanes on bare α-quartz SiO₂(0001), closed by siloxane bridges", "what_changes": "the number of F", "about": "These values are gathered from the members' own records, and the series may have further members that aren't given here. A pair of members is compared in the methods that have both. The methods disagree on it if two put it in opposite orders, each by more than any stated margin, and it's otherwise too close to tell if one is within that margin. Signs are counted likewise. A percentage is null where the mean size is within the margin. Agreement between methods doesn't show that they're right.", "quantities": [{"quantity": "adsorption energy, in eV", "methods_and_checks": ["Plane-wave PAW DFT, with one adsorbate in a periodic slab's cell. A learned potential proposed the poses, r²SCAN+rVV10 relaxed the best, and the other functionals took its lowest structure, which they relaxed again on metals and left as it was elsewhere, so another form may be lower in them. Each value is for the lowest structure found in which the adsorbate stays whole, counted from the clean slab and the free adsorbate, and is negative for binding. A member that reacted in every start, or in effect in its lowest structure, is missing. Reactions weren't searched for and no barrier was calculated, so a member with no remark on a lower product may be only metastable too. Members can also differ in their cell, as each one's coverage shows, and unlike surfaces in their slab's thickness and in how fully they're ended."], "members": [{"member": "CH4", "note": "0.7 per nm²; no bond to the surface; its class is unchecked against measurements", "r²SCAN+rVV10": -0.12, "rev-vdW-DF2": -0.12, "RPBE-D3": -0.15, "HSE06-D3": -0.15, "ωB97M-V": -0.13}, {"member": "CHF3", "note": "0.7 per nm²; no bond to the surface; its class is unchecked against measurements", "r²SCAN+rVV10": -0.26, "rev-vdW-DF2": -0.21, "RPBE-D3": -0.22, "HSE06-D3": -0.22, "ωB97M-V": -0.26}, {"member": "CF4", "note": "0.7 per nm²; no bond to the surface; its class is unchecked against measurements", "r²SCAN+rVV10": -0.21, "rev-vdW-DF2": -0.16, "RPBE-D3": -0.14, "HSE06-D3": -0.16, "ωB97M-V": -0.21}], "agreement": {"margin": 0.05, "all methods": {"on_each_member's_sign": {"agree": 3, "disagree": 0}, "on_each_pair's_order": {"agree": 1, "disagree": 0, "too_close_to_tell": 2}}, "rev-vdW-DF2 against r²SCAN+rVV10": {"on_each_member's_sign": {"agree": 3, "disagree": 0}, "on_each_pair's_order": {"agree": 1, "disagree": 0, "too_close_to_tell": 2}, "mean_difference": 0.0333, "mean_absolute_difference_as_percent_of_the_mean_size": 16.9, "mean_absolute_difference_in_changes_between_members_as_percent_of_their_mean_size": 35.7}, "RPBE-D3 against r²SCAN+rVV10": {"on_each_member's_sign": {"agree": 3, "disagree": 0}, "on_each_pair's_order": {"agree": 1, "disagree": 0, "too_close_to_tell": 2}, "mean_difference": 0.0267, "mean_absolute_difference_as_percent_of_the_mean_size": 23.7, "mean_absolute_difference_in_changes_between_members_as_percent_of_their_mean_size": 71.4}, "HSE06-D3 against r²SCAN+rVV10": {"on_each_member's_sign": {"agree": 3, "disagree": 0}, "on_each_pair's_order": {"agree": 1, "disagree": 0, "too_close_to_tell": 2}, "mean_difference": 0.02, "mean_absolute_difference_as_percent_of_the_mean_size": 20.3, "mean_absolute_difference_in_changes_between_members_as_percent_of_their_mean_size": 57.1}, "ωB97M-V against r²SCAN+rVV10": {"on_each_member's_sign": {"agree": 3, "disagree": 0}, "on_each_pair's_order": {"agree": 2, "disagree": 0, "too_close_to_tell": 1}, "mean_difference": -0.00333, "mean_absolute_difference_as_percent_of_the_mean_size": 1.7, "mean_absolute_difference_in_changes_between_members_as_percent_of_their_mean_size": 7.1}}}]}